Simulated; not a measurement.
{"material": "amorphous Si₆₅Al₃₅ oxide", "family": "silicate, aluminate and oxynitride glasses", "design": {"Al": 35, "Mg": 0, "Sr": 0, "La": 0, "Y": 0, "Sc": 0, "Ta": 0, "Ti": 0, "nitrogen": 0}, "nominal_atomic_percent": {"Si": 23.01, "Al": 12.39, "O": 64.6}, "method": "One small cell of this glass, which a learned potential quenched from the melt. r²SCAN in the DFT code relaxed the atoms without spin, in a cell whose volume the potential had set, and HSE06 was run on the result. A gap lies between a cell's highest filled and lowest empty levels at Γ, so tail and defect states count. The formation energy is from the elements' crystals and O₂ and N₂ molecules, with no correction. The quench is many orders of magnitude faster than any real melt's, and the glass has no hydrogen or pores, so a deposited film may be denser or lighter. This composition may crystallise or unmix when it is really melted.", "check_against_measurements": "None of these values has been checked against measurements.", "atoms_in_the_cell": {"Al": 10, "O": 51, "Si": 18}, "shows_crystalline_order": false, "formation_energy_ev_per_atom": -2.953, "r2scan_gap_ev": 4.467, "hse06_gap_ev": 5.581, "relaxation": {"converged": true, "steps": 7, "energy_change_ev": -0.096, "largest_force_left_ev_per_angstrom": 0.028}, "structure_from_the_learned_potential": {"cubic_cell_side_angstrom": 10.393, "positions_angstrom": {"Al": [[1.953, 0.476, 2.635], [2.652, 6.76, 9.488], [2.575, 5.836, 2.004], [2.616, 7.65, 6.545], [0.705, 1.226, 4.996], [9.189, 9.827, 9.467], [9.232, 2.84, 9.566], [7.478, 4.966, 0.871], [7.041, 3.777, 8.143], [9.789, 2.833, 2.864]], "O": [[10.237, 4.533, 3.14], [5.398, 8.51, 10.291], [1.523, 9.355, 1.952], [7.661, 3.701, 9.886], [6.831, 5.384, 7.541], [8.73, 3.111, 7.734], [2.37, 0.105, 8.696], [6.227, 2.773, 4.578], [2.332, 0.407, 4.432], [7.172, 8.722, 3.863], [9.749, 9.012, 0.53], [5.185, 0.798, 0.019], [4.448, 1.252, 5.772], [9.537, 9.097, 7.96], [10.139, 1.169, 9.218], [9.027, 5.762, 1.106], [5.896, 10.275, 2.278], [1.402, 7.705, 10.13], [3.552, 5.502, 3.371], [10.088, 2.621, 5.327], [8.294, 4.55, 5.582], [3.245, 7.929, 8.266], [3.438, 6.442, 5.76], [5.054, 9.946, 8.245], [7.48, 10.153, 9.552], [0.287, 4.62, 6.901], [2.329, 5.327, 8.538], [9.978, 2.864, 1.005], [9.155, 7.003, 3.506], [1.864, 2.067, 10.371], [7.108, 4.431, 2.489], [3.631, 6.591, 0.637], [0.575, 0.244, 6.399], [4.593, 9.351, 4.29], [9.353, 9.06, 5.209], [0.607, 1.53, 3.191], [0.89, 6.812, 2.053], [5.817, 5.631, 5.009], [4.01, 3.843, 5.473], [7.796, 7.098, 5.791], [1.704, 2.612, 7.866], [6.21, 6.039, 0.4], [5.66, 2.433, 2.048], [8.214, 2.166, 3.04], [5.252, 7.689, 2.368], [1.974, 4.425, 1.203], [3.288, 9.414, 6.426], [3.463, 1.006, 2.051], [5.87, 2.86, 7.243], [0.324, 4.005, 9.458], [0.965, 7.947, 6.437]], "Si": [[7.127, 5.655, 5.986], [1.291, 4.206, 8.082], [5.217, 7.192, 0.819], [5.168, 2.729, 5.795], [4.985, 1.056, 1.605], [6.826, 2.961, 3.069], [9.447, 3.695, 6.325], [4.193, 5.365, 4.854], [10.294, 9.162, 6.559], [1.058, 3.383, 0.482], [1.407, 1.389, 8.941], [9.832, 5.941, 2.479], [8.39, 7.949, 4.568], [5.906, 9.941, 9.662], [3.521, 9.558, 8.075], [3.728, 10.379, 5.15], [5.752, 8.986, 3.201], [0.723, 8.315, 1.038]]}}, "structure_relaxed_by_dft": {"cubic_cell_side_angstrom": 10.393, "positions_angstrom": {"Al": [[1.975, 0.461, 2.619], [2.639, 6.75, 9.489], [2.559, 5.856, 2.027], [2.604, 7.645, 6.56], [0.678, 1.195, 4.974], [9.16, 9.796, 9.476], [9.239, 2.862, 9.548], [7.476, 4.985, 0.867], [7.036, 3.754, 8.133], [9.801, 2.843, 2.871]], "O": [[10.244, 4.547, 3.131], [5.398, 8.515, 10.309], [1.588, 9.36, 1.861], [7.668, 3.702, 9.877], [6.817, 5.36, 7.544], [8.741, 3.101, 7.72], [2.351, 0.104, 8.714], [6.222, 2.81, 4.556], [2.288, 0.328, 4.431], [7.144, 8.702, 3.916], [9.741, 9.013, 0.544], [5.141, 0.795, 0.046], [4.425, 1.263, 5.695], [9.507, 9.085, 7.963], [10.146, 1.17, 9.224], [9.019, 5.798, 1.094], [5.897, 10.248, 2.277], [1.343, 7.651, 10.092], [3.546, 5.52, 3.389], [10.086, 2.611, 5.294], [8.293, 4.538, 5.576], [3.237, 7.943, 8.283], [3.456, 6.446, 5.794], [5.041, 9.964, 8.273], [7.457, 10.179, 9.58], [0.308, 4.606, 6.866], [2.353, 5.326, 8.5], [9.995, 2.895, 1.004], [9.121, 6.995, 3.509], [1.883, 2.09, 10.377], [7.14, 4.446, 2.485], [3.613, 6.616, 0.647], [0.545, 0.249, 6.405], [4.562, 9.316, 4.277], [9.367, 9.061, 5.204], [0.625, 1.526, 3.175], [0.875, 6.839, 2.062], [5.831, 5.642, 5.008], [4.021, 3.861, 5.493], [7.839, 7.087, 5.839], [1.729, 2.611, 7.861], [6.185, 6.03, 0.37], [5.729, 2.424, 2.018], [8.239, 2.165, 3.058], [5.287, 7.66, 2.373], [1.973, 4.457, 1.189], [3.285, 9.42, 6.441], [3.497, 1.05, 2.133], [5.88, 2.822, 7.222], [0.343, 3.993, 9.436], [0.959, 7.955, 6.463]], "Si": [[7.134, 5.652, 5.998], [1.304, 4.204, 8.058], [5.216, 7.187, 0.826], [5.174, 2.726, 5.776], [5.006, 1.058, 1.638], [6.855, 2.976, 3.061], [9.451, 3.685, 6.305], [4.21, 5.376, 4.869], [10.278, 9.163, 6.571], [1.063, 3.409, 0.477], [1.41, 1.408, 8.955], [9.814, 5.954, 2.479], [8.387, 7.94, 4.591], [5.885, 9.955, 9.696], [3.516, 9.57, 8.082], [3.709, 10.36, 5.134], [5.747, 8.965, 3.212], [0.72, 8.307, 1.011]]}}, "run_times": ["a learned potential's quench at 7 K/ps in LAMMPS, 4 melts to a run, 4 runs (401 to 404 atoms): 3,401 to 4,683 s each on 4 vCPUs (AMD EPYC).", "a learned potential's quench of 6 small cells in LAMMPS (79 atoms): 180 s on 4 vCPUs (AMD EPYC).", "r²SCAN relaxation, 6 runs (79 to 82 atoms): 28 to 71 s each on 16 vCPUs (Intel Xeon).", "r²SCAN single point, 6 runs (79 to 82 atoms): 8 to 15 s each on 16 vCPUs (Intel Xeon).", "HSE06 single point, 6 runs (79 to 82 atoms): 21 to 55 s each on 16 vCPUs (Intel Xeon)."]}